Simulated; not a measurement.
{"material": "Pm-3m LaZn(111) on P-3m1 HfS₂(0001)", "family": "metals on semiconductors and insulators", "design": {"substrate": "HfS2", "film": "LaZn", "fit": 1}, "method": "One abrupt interface between two stoichiometric slabs in vacuum, at 0 K, with the film strained to the substrate. Indices are on the axes of each space group's standard setting. Each crystal was relaxed beforehand in r²SCAN+rVV10 in VASP. The learned potential PET-MAD ranked its faces and endings, and with D3 chose the arrangement, and but for magnetic metals and some other magnets set the film's thinning and inner displacements and each slab's far face, which DFT holds as they are. r²SCAN+rVV10 in our DFT code (PAW, 480 eV, dipole correction) relaxed up to 6 Å on each side of the interface, and the same atoms of each slab alone, for up to three pairs of endings. The values are those of the pair with the highest work of separation less the cost of its two cuts, which is the potential's less what the bare slabs gain in DFT. Band edges are those of the unstrained bulk crystals in HSE06, plus any spin–orbit shift from r²SCAN in VASP, lined up by the atoms' potentials in each slab's middle, and followed to the interface along any field there.", "check_against_measurements": {"summary": "The barriers were compared with published measurements on 249 pairs, whatever face was measured and with a pair's two barriers related by its measured gap, and were 0.45 eV off for electrons and 0.53 for holes (root mean square), with the largest misses on wide gaps. Their differences between two substrates under one metal beat predicting none, though for electrons only narrowly without the gaps of over 5 eV, but those between two metals on one substrate didn't: they were 0.44 eV off against 0.38, though 70% of those measured at 0.2 eV or more had the right sign. The works were compared with those of 62 pairs, mostly from liquid drops on ceramics or glass and then raised by 28% (the median by which the solid metals' calculated surface energies exceed their liquids' measured surface tensions), and were 0.76 J/m² too high on average, most of all on nitrides, SiC and diamond, and their differences were worse than predicting none (1.04 against 0.54 J/m²). The dipole is unchecked. Where two metals' barriers were calculated to differ by 0.65 eV or more, the measured difference was typically a third of that, so a ranking of metals is the calculation's, and may not hold in real contacts. The 25 electron barriers that were calculated at 0.6 eV or less, with 1.5 eV or more for holes, were 0.5 eV too low on average. About a fifth of the library was added after this comparison: most of its magnets, ordered alloys and semimetals, every crystal of over 24 atoms, and those with Pr, Nd or a noble gas. Eleven electron barriers with those metals, seven of them Cr's, were then 0.77 eV off, or 0.43 without Cr on BN, which was 2.2 eV too low. Three more were stopped unfinished.", "properties": {"electron barrier": {"bar": "missed, with an error in a change of substrate of 0.63 eV, against a bar of 0.40 and 1.31 for predicting no change", "least_change_taken_as_resolved": "0.65 eV"}, "hole barrier": {"bar": "missed, with an error in a change of substrate of 0.80 eV, against a bar of 0.40 and 1.71 for predicting no change", "least_change_taken_as_resolved": "0.8 eV"}}, "failed": {"a barrier's change between two metals on one substrate": "an error of 0.44 eV, against a bar of 0.40 and 0.38 for predicting no change", "work of separation": "an error in a change of 1.04 J/m², against a bar of 0.45 and 0.54 for predicting no change"}}, "known_limit": "Against measurements of liquid metals on crystals with a gap, this method's works of separation did worse than predicting no change. They are those of ideal, clean faces, and can be many times the measured ones, above all on diamond, SiC and nitrides.", "warnings": ["Nothing tests how far the two crystals would react in time, or whether this interface could be grown. Other faces, endings or oxygen contents can give very different values."], "caution": "Some of these results are doubtful; see the notes after them.", "substrate": {"formula": "HfS2", "space_group": "P-3m1", "lattice_lengths_A": [3.63, 3.63, 5.885], "face": "(0001)", "cells_in_the_ending": 1, "outer_planes_before_relaxing": "S, Hf at 1.4 Å, S at 2.9 Å", "on_the_relaxed_bare_face": "each element's outermost atom lies at a depth of 0.0 Å for S and 1.4 Å for Hf", "hse06_gap_eV": 1.85, "r2scan_rvv10_gap_without_spin_orbit_coupling_eV": 1.33, "spin_orbit_coupling_included": true, "bare_ionisation_energy_eV": 6.81, "bare_electron_affinity_eV": 4.96}, "film": {"formula": "LaZn", "space_group": "Pm-3m", "lattice_lengths_A": [3.736, 3.736, 3.736], "face": "(111)", "cells_in_the_ending": 1, "outer_planes_before_relaxing": "La, Zn at 1.1 Å, La at 2.2 Å", "on_the_relaxed_bare_face": "each element's outermost atom lies at a depth of 0.0 Å for La and 0.8 Å for Zn", "note": "The lattice lengths are the unstrained crystal's, and the bare levels the strained film's.", "bare_work_function_eV": 2.57}, "fit": "4 cells of LaZn(111) on 9 of HfS₂(0001), with [1-10] along [11-20], in 102.7 Å² and 156 atoms; the film is strained by +3.0% and +3.0% in the plane and −2.1% along its normal", "values": {"electron_barrier_eV": 0.26, "hole_barrier_eV": 1.59, "work_of_separation_J_per_m2": 1.52, "shortest_distance_across_A": 2.76, "interface_dipole_eV": -2.65}, "standard_errors": {"electron_barrier_eV": 0.2, "hole_barrier_eV": 0.2, "interface_dipole_eV": 0.2}, "definitions": {"electron_barrier_eV": "The substrate's conduction edge less the Fermi level.", "hole_barrier_eV": "The Fermi level less the substrate's valence edge.", "work_of_separation_J_per_m2": "The energy to part the interface into two relaxed slabs, with the film still strained.", "shortest_distance_across_A": "The shortest distance between an atom of the substrate and one of the film.", "interface_dipole_eV": "How far joining raises the film's levels against the substrate's, from where a common vacuum level puts them.", "standard_errors": "Rough allowances for tied endings, a field in a slab, charge in r²SCAN's bands or a semimetal's gap on the k-mesh. They aren't statistical, and leave out the method's own error."}, "search": ["the learned potential PET-MAD, with D3's dispersion, relaxed 32 placings of 2 pairs of endings, and has a work of separation of 1.48 J/m² for this one", "HfS₂ ends, before relaxing and in one cell of its face, in S, Hf at 1.4 Å, S at 2.9 Å", "LaZn ends, before relaxing and in one cell of its face, in La, Zn at 1.1 Å, La at 2.2 Å"], "other_endings": ["in the same DFT with LaZn ending in Zn, La at 1.1 Å, Zn at 2.2 Å, which ranks 0.31 J/m² behind: electron barrier 0.23 eV, hole barrier 1.62 eV, dipole −1.84 eV and work of separation 1.23 J/m², with a bare work function of 3.35 eV for LaZn and Zn–S nearest across (its joined cell's furthest atom, of Zn, moved 0.92 Å; less sure, for charge in r²SCAN's own bands)"], "bonding": "shortest distance across 2.76 Å (La–S, the film's atom first); contacts within 1.17 times their covalent radii and 0.7 Å of both atoms' shortest: La–S 11.7 per nm² at 2.76–2.96 Å, La–Hf 1.0 per nm² at 3.63 Å", "structure": {"cell_A": [[10.889, 0.0, 0.0], [-5.445, 9.431, 0.0], [0.0, 0.0, 48.0]], "symbols": "S Hf S S Hf S S Hf S S Hf S S Hf S S Hf S S Hf S S Hf S S Hf S S Hf S S Hf S S Hf S S Hf S S Hf S S Hf S S Hf S S Hf S S Hf S S Hf S S Hf S S Hf S S Hf S S Hf S S Hf S S Hf S S Hf S S Hf S S Hf S S Hf S S Hf S S Hf S S Hf S S Hf S S Hf S S Hf S S Hf S Zn La Zn La Zn La Zn La Zn La Zn La Zn La Zn La Zn La Zn La Zn La Zn La Zn La Zn La Zn La Zn La Zn La Zn La Zn La Zn La Zn La Zn La Zn La Zn La", "substrate_atoms": 108, "positions_from_the_learned_potential_A": [[1.81, 1.04, 7.05], [5.44, 9.42, 8.49], [-0.0, 2.09, 9.92], [1.81, 1.05, 12.93], [0.0, 0.0, 14.37], [-0.0, 2.1, 15.81], [1.81, 1.05, 18.82], [0.0, 0.0, 20.25], [-0.0, 2.1, 21.69], [1.89, 1.09, 24.63], [0.0, 0.0, 25.85], [0.0, 2.0, 27.47], [-0.0, 4.18, 7.05], [9.07, 3.13, 8.49], [-1.82, 5.23, 9.92], [-0.0, 4.19, 12.93], [-1.81, 3.14, 14.37], [-1.81, 5.24, 15.81], [-0.0, 4.19, 18.82], [-1.81, 3.14, 20.25], [-1.81, 5.24, 21.69], [0.0, 4.25, 24.69], [-1.82, 3.19, 26.06], [-1.87, 5.21, 27.68], [-1.82, 7.33, 7.05], [7.25, 6.27, 8.49], [-3.63, 8.38, 9.92], [-1.81, 7.33, 12.93], [-3.63, 6.29, 14.37], [-3.63, 8.38, 15.81], [-1.81, 7.33, 18.82], [-3.63, 6.29, 20.25], [-3.63, 8.38, 21.69], [-1.77, 7.31, 24.69], [-3.59, 6.27, 26.06], [-3.72, 8.44, 27.47], [5.44, 1.04, 7.05], [-1.82, 9.42, 8.49], [3.63, 2.09, 9.92], [5.44, 1.05, 12.93], [3.63, 0.0, 14.37], [3.63, 2.1, 15.81], [5.44, 1.05, 18.82], [3.63, 0.0, 20.25], [3.63, 2.1, 21.69], [5.45, 1.04, 24.63], [-1.78, 9.42, 26.06], [3.64, 2.11, 27.59], [3.63, 4.18, 7.05], [1.81, 3.13, 8.49], [1.81, 5.23, 9.92], [3.63, 4.19, 12.93], [1.81, 3.14, 14.37], [1.81, 5.24, 15.81], [3.63, 4.19, 18.82], [1.81, 3.14, 20.25], [1.81, 5.24, 21.69], [3.62, 4.2, 24.63], [1.82, 3.18, 26.06], [1.88, 5.21, 27.67], [1.81, 7.33, 7.05], [-0.01, 6.27, 8.49], [-0.0, 8.38, 9.92], [1.81, 7.33, 12.93], [-0.0, 6.29, 14.37], [-0.0, 8.38, 15.81], [1.81, 7.33, 18.82], [-0.0, 6.29, 20.25], [-0.0, 8.38, 21.69], [1.77, 7.31, 24.69], [0.0, 6.29, 26.21], [0.0, 8.45, 27.68], [9.07, 1.04, 7.05], [1.81, 9.42, 8.49], [7.26, 2.09, 9.92], [9.07, 1.05, 12.93], [7.26, 0.0, 14.37], [7.26, 2.1, 15.81], [9.07, 1.05, 18.82], [7.26, 0.0, 20.25], [7.26, 2.1, 21.69], [9.01, 1.09, 24.62], [1.78, 9.42, 26.06], [7.25, 2.11, 27.59], [7.26, 4.18, 7.05], [5.44, 3.13, 8.49], [5.44, 5.23, 9.92], [7.26, 4.19, 12.93], [5.44, 3.14, 14.37], [5.44, 5.24, 15.81], [7.26, 4.19, 18.82], [5.44, 3.14, 20.25], [5.44, 5.24, 21.69], [7.27, 4.2, 24.62], [5.45, 3.15, 26.0], [5.45, 5.23, 27.58], [5.44, 7.33, 7.05], [3.62, 6.27, 8.49], [3.63, 8.38, 9.92], [5.44, 7.33, 12.93], [3.63, 6.29, 14.37], [3.63, 8.38, 15.81], [5.44, 7.33, 18.82], [3.63, 6.29, 20.25], [3.63, 8.38, 21.69], [5.45, 7.26, 24.62], [3.6, 6.27, 26.06], [3.72, 8.44, 27.47], [5.44, 6.27, 40.95], [2.72, 4.7, 40.32], [2.72, 7.85, 39.33], [5.44, 6.28, 38.06], [2.73, 4.71, 37.16], [2.73, 7.85, 36.07], [5.45, 6.28, 35.01], [2.82, 4.63, 34.06], [2.73, 7.85, 32.76], [5.46, 6.4, 31.93], [2.76, 4.7, 31.06], [2.08, 7.48, 29.5], [-0.0, 6.27, 40.95], [8.17, 4.7, 40.32], [-2.72, 7.85, 39.33], [-0.0, 6.28, 38.06], [8.17, 4.71, 37.16], [-2.72, 7.85, 36.07], [0.0, 6.28, 35.01], [8.1, 4.62, 34.07], [-2.74, 7.87, 32.77], [-0.01, 6.35, 32.12], [8.13, 4.7, 31.06], [-2.06, 7.49, 29.5], [8.17, 1.56, 40.95], [-0.0, 9.41, 40.32], [5.44, 3.13, 39.33], [8.17, 1.56, 38.06], [0.0, 9.43, 37.16], [5.45, 3.14, 36.07], [8.17, 1.56, 35.01], [5.47, 0.14, 34.07], [5.47, 3.16, 32.78], [8.27, 1.5, 31.89], [5.46, 0.07, 31.05], [5.44, 3.16, 29.69], [2.72, 1.56, 40.95], [5.44, 9.41, 40.32], [0.0, 3.13, 39.33], [2.72, 1.56, 38.06], [5.45, 9.43, 37.16], [0.0, 3.14, 36.07], [2.73, 1.56, 35.01], [-0.01, 0.04, 34.09], [0.02, 3.17, 32.73], [2.65, 1.5, 31.91], [0.03, 0.0, 30.97], [0.01, 3.9, 29.49]], "relaxed_positions_A": [[1.81, 1.04, 7.05], [5.44, 9.42, 8.49], [-0.0, 2.09, 9.92], [1.81, 1.05, 12.93], [0.0, 0.0, 14.37], [0.0, 2.1, 15.81], [1.81, 1.05, 18.82], [0.0, 0.0, 20.25], [0.0, 2.1, 21.69], [1.88, 1.08, 24.64], [0.01, 0.0, 25.91], [0.01, 1.99, 27.53], [-0.0, 4.18, 7.05], [9.07, 3.13, 8.49], [-1.82, 5.23, 9.92], [0.0, 4.19, 12.93], [-1.81, 3.14, 14.37], [-1.81, 5.24, 15.81], [0.0, 4.19, 18.82], [-1.81, 3.14, 20.25], [-1.81, 5.24, 21.69], [0.0, 4.23, 24.72], [-1.81, 3.19, 26.1], [-1.86, 5.22, 27.7], [-1.82, 7.33, 7.05], [7.25, 6.27, 8.49], [-3.63, 8.38, 9.92], [-1.81, 7.33, 12.93], [-3.63, 6.29, 14.37], [-3.63, 8.38, 15.81], [-1.81, 7.33, 18.82], [-3.63, 6.29, 20.25], [-3.63, 8.38, 21.69], [-1.78, 7.32, 24.72], [-3.58, 6.27, 26.1], [-3.72, 8.44, 27.52], [5.44, 1.04, 7.05], [-1.82, 9.42, 8.49], [3.63, 2.09, 9.92], [5.44, 1.05, 12.93], [3.63, 0.0, 14.37], [3.63, 2.1, 15.81], [5.44, 1.05, 18.82], [3.63, 0.0, 20.25], [3.63, 2.1, 21.69], [5.45, 1.06, 24.66], [-1.78, 9.41, 26.1], [3.63, 2.09, 27.63], [3.63, 4.18, 7.05], [1.81, 3.13, 8.49], [1.81, 5.23, 9.92], [3.63, 4.19, 12.93], [1.81, 3.14, 14.37], [1.81, 5.24, 15.81], [3.63, 4.19, 18.82], [1.81, 3.14, 20.25], [1.81, 5.24, 21.69], [3.64, 4.19, 24.66], [1.82, 3.17, 26.09], [1.88, 5.21, 27.68], [1.81, 7.33, 7.05], [-0.01, 6.27, 8.49], [-0.0, 8.38, 9.92], [1.81, 7.33, 12.93], [0.0, 6.29, 14.37], [0.0, 8.38, 15.81], [1.81, 7.33, 18.82], [0.0, 6.29, 20.25], [0.0, 8.38, 21.69], [1.78, 7.32, 24.72], [0.0, 6.29, 26.24], [0.0, 8.44, 27.7], [9.07, 1.04, 7.05], [1.81, 9.42, 8.49], [7.26, 2.09, 9.92], [9.07, 1.05, 12.93], [7.26, 0.0, 14.37], [7.26, 2.1, 15.81], [9.07, 1.05, 18.82], [7.26, 0.0, 20.25], [7.26, 2.1, 21.69], [9.02, 1.09, 24.65], [1.78, 9.41, 26.1], [7.27, 2.09, 27.63], [7.26, 4.18, 7.05], [5.44, 3.13, 8.49], [5.44, 5.23, 9.92], [7.26, 4.19, 12.93], [5.44, 3.14, 14.37], [5.44, 5.24, 15.81], [7.26, 4.19, 18.82], [5.44, 3.14, 20.25], [5.44, 5.24, 21.69], [7.26, 4.19, 24.66], [5.45, 3.15, 26.07], [5.45, 5.25, 27.63], [5.44, 7.33, 7.05], [3.62, 6.27, 8.49], [3.63, 8.38, 9.92], [5.44, 7.33, 12.93], [3.63, 6.29, 14.37], [3.63, 8.38, 15.81], [5.44, 7.33, 18.82], [3.63, 6.29, 20.25], [3.63, 8.38, 21.69], [5.45, 7.27, 24.64], [3.61, 6.28, 26.09], [3.73, 8.43, 27.53], [5.44, 6.29, 41.01], [2.72, 4.72, 40.39], [2.72, 7.87, 39.4], [5.44, 6.3, 38.13], [2.72, 4.73, 37.23], [2.73, 7.87, 36.13], [5.45, 6.3, 35.08], [2.78, 4.7, 34.06], [2.75, 7.86, 32.84], [5.45, 6.36, 31.9], [2.76, 4.7, 31.04], [2.07, 7.48, 29.54], [-0.0, 6.29, 41.01], [8.16, 4.72, 40.39], [-2.72, 7.87, 39.4], [-0.0, 6.3, 38.13], [8.17, 4.73, 37.23], [-2.72, 7.87, 36.13], [0.0, 6.3, 35.08], [8.12, 4.71, 34.06], [-2.74, 7.88, 32.83], [-0.01, 6.29, 32.17], [8.12, 4.69, 31.04], [-2.08, 7.5, 29.54], [8.17, 1.58, 41.01], [-0.0, 9.43, 40.39], [5.44, 3.15, 39.4], [8.16, 1.58, 38.13], [0.0, 9.44, 37.23], [5.45, 3.16, 36.13], [8.17, 1.58, 35.08], [5.44, 0.06, 34.06], [5.49, 3.13, 32.9], [8.26, 1.54, 31.91], [5.45, 0.07, 31.04], [5.44, 3.15, 29.71], [2.72, 1.58, 41.01], [5.44, 9.43, 40.39], [-0.0, 3.15, 39.4], [2.72, 1.58, 38.13], [5.45, 9.44, 37.23], [0.0, 3.16, 36.13], [2.73, 1.58, 35.08], [-0.0, -0.0, 34.06], [0.02, 3.12, 32.85], [2.67, 1.55, 31.91], [0.04, -0.01, 30.93], [0.01, 3.9, 29.55]], "largest_force_eV_per_A": 0.043}, "notes_on_the_results": {"warnings": ["The Fermi level has reached r²SCAN's own conduction band, whose carriers hold it back, so the barriers are less sure. The edges are read just behind the relaxed atoms."]}, "run_times": ["structure search with the learned potential PET-MAD and D3 (156 atoms): 224 s on 16 vCPUs (AMD EPYC).", "r²SCAN+rVV10 potentials and edges of a bulk crystal in our DFT code (3 atoms): 5 s on 16 vCPUs (AMD EPYC).", "HSE06 band edges of a bulk crystal in our DFT code (3 atoms): 8 s on 16 vCPUs (AMD EPYC).", "r²SCAN+rVV10 relaxation of a slab in our DFT code, 5 runs (48 to 156 atoms): 42 to 841 s each on 16 vCPUs (Intel Xeon).", "r²SCAN+rVV10 single point of a slab in our DFT code, 2 runs (156 atoms): 277 to 336 s each on 60 vCPUs (Intel Xeon).", "r²SCAN+rVV10 single point of a slab in our DFT code, 3 runs (48 to 108 atoms): 55 to 73 s each on 16 vCPUs (AMD EPYC, Intel Xeon)."]}